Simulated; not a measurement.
{"property": "nucleation of a metal on a surface: a small cluster, flat against heaped", "metal": "Cu", "atoms": 6, "substrate": "TiN(111), with a full layer of O in the places of the next N", "series": ["Cu clusters on TiN(111), with a full layer of O in the places of the next N, by the number of atoms", "Clusters of 6 atoms on TiN(111), with a full layer of O in the places of the next N, by the metal", "Clusters of 6 Cu atoms, by the substrate"], "slab": "The slab was cut from the bulk crystal, with 7 atomic layers, of which 4 are Ti. The lowest 3 are held at the bulk's places. A held layer of O covers its back. Its cell has 108 atoms. The full, ordered layer is an idealised ending.", "method": "Plane-wave PAW DFT, with a dipole correction, a 3×3 k-mesh and 0.15 eV of Gaussian smearing, from which the energies are extrapolated to none. r²SCAN+rVV10 (cutoff 570 eV) chose the structures. RPBE (510 eV) and PBEsol (510 eV) relaxed those again wherever they give a value, with no wider search. All are on r²SCAN+rVV10's lattice. In the DFT code each final energy had a search for lower electronic states with collinear spins, which doesn't try every magnetic order. There is no spin–orbit, zero-point or thermal term, and no vibrations were calculated. The free atom is in each method's lowest state, which needn't be the real atom's.", "search": "The learned potentials PET-MAD-S v1.6.0 and PET-OMat-S v1.0.0 (with D3) and a third one relaxed 490 random, grown and altered starts, and any that split or came within 4.3 Å of its periodic image was dropped. r²SCAN+rVV10 at 450 eV on a 2×2 k-mesh shifted off Γ began to relax 18 of their low structures, and went on with 7, of which 3 had the full settings. A potential also chose some of the relaxations' steps, but every structure here ends on DFT's own forces (at most 0.06 eV/Å, or 0.08 in the other relaxed methods).", "definitions": "A cluster is heaped if an atom sits on top of others, or stands over 1.2 Å above one and clearly further from the slab, so an upright one counts. Any other is called flat, and can be tilted, puckered or even three-dimensional. Either may be a saddle. One under which a bond of the slab has parted counts apart, as reacted. Reactions, alloying and defects weren't searched for. But for their difference, the energies are of the lower of flat and heaped, and a positive binding is a gain.", "known_errors": "This method missed our own marks against measurements. In r²SCAN+rVV10, dimers' binding on metals had a median error of 47% (0.09 eV; always guessing the measured median gives 34%), too strong in 6 of 14, with the right sign in 10 of 11 changes over 0.1 eV. Lone atoms' binding, nearly all on metals, had a median error of 26% (0.53 eV; always guessing the measured median gives 15%), too strong in 21 of 26, with the right sign in 48 of 62 changes over 0.1 eV. Whether the flat cluster of six is the lower gave the observed wetting in 50 of 59 pairs, and wrongly said 'wets' in 9 and 'does not wet' in 0, while guessing that metals alone are wetted gets 50. No nitride, silica or passivated face was among these. A search of twice the effort from another seed, on 25 random pairs of this sort, ended over 0.1 eV lower for 8 of 129 structures and as much higher for 1 (by at most 1.2 eV, or 11% of that one's binding against free atoms). It found 6 forms that the first hadn't, and missed 3. With a denser mesh (and a metal one layer thicker) or a wider sheet, the binding per atom of 12 clusters of four against free atoms moved by at most 0.09 eV (2%). Heaped less flat moved by at most 0.11 eV (10% of its mean size), but for one case whose new search missed the lowest heap, by 2.0 eV.", "note": "Its flat form's atoms differ in height by 1.1 Å, so that form isn't a level layer.", "energies_eV": {"heaped less flat, for the whole cluster (positive if flat is lower)": {"r²SCAN+rVV10": -0.94, "RPBE": -1.2, "PBEsol": -1.09}, "binding per atom, against lone adatoms": {"r²SCAN+rVV10": 0.78, "RPBE": 0.9, "PBEsol": 0.73}, "binding of the last atom, against a lone adatom": {"r²SCAN+rVV10": 1.42, "RPBE": 1.6, "PBEsol": 1.42}, "energy per atom over the bulk metal": {"r²SCAN+rVV10": 1.36, "RPBE": 1.06, "PBEsol": 1.34}, "binding per atom, against free atoms": {"r²SCAN+rVV10": 2.78, "RPBE": 1.98, "PBEsol": 2.73}, "binding against two clusters, of 4 and 2 atoms": {"r²SCAN+rVV10": 2.13, "RPBE": 1.72, "PBEsol": 2.25}, "binding against two clusters, of 3 and 3 atoms": {"r²SCAN+rVV10": 1.7, "RPBE": 0.93, "PBEsol": 1.7}}, "agreement_on_the_sign": {"heaped less flat, for the whole cluster (positive if flat is lower)": "all 3 methods agree", "binding per atom, against lone adatoms": "all 3 methods agree"}, "structures_in_r²SCAN+rVV10": {"surface_cell_ang": [[10.35, 0.0], [-5.17, 8.96]], "flat": {"shape": "three-dimensional", "raised_atoms": 0, "distances_between_neighbours_ang": [2.28, 2.29, 2.37, 2.37, 2.38, 2.38, 2.4, 2.4], "each_atom's_nearest_in_the_slab_ang": ["O 1.97", "O 1.95", "O 1.95", "O 1.97", "O 2.92", "O 1.92"], "heights_over_the_clean_slab's_highest_atom_but_H_ang": [1.93, 1.75, 1.75, 1.93, 2.89, 1.76], "largest_move_of_a_slab_atom_but_H_ang": 0.14, "bader_charge_e": 1.7, "atoms'_Hirshfeld_moments_muB": [0.0, 0.0, 0.0, 0.0, 0.0, 0.0], "moment_of_the_cell_muB": 0.0, "work_function_eV": 4.53, "binding_within_the_cluster_lifted_off_and_frozen_eV": 10.49, "binding_of_that_frozen_cluster_to_the_slab_eV": 5.23, "distance_to_its_periodic_image_ang": 4.8, "atoms_from_its_middle_ang": ["Cu 0.40 -1.59 -0.07", "Cu 2.21 1.55 -0.25", "Cu 0.24 2.70 -0.25", "Cu -1.58 -0.45 -0.07", "Cu 0.35 0.61 0.88", "Cu -1.63 -2.82 -0.24"], "nearest_slab_atoms_ang": ["O -2.14 -3.71 -1.86", "O 0.40 3.74 -1.89", "O 3.04 2.22 -1.89", "O -2.17 -0.66 -1.94", "O 0.51 -2.21 -1.94", "O 0.42 0.73 -2.04", "Ti -1.28 -2.21 -3.01", "O 3.02 -0.72 -1.98", "O -2.13 2.25 -1.98", "Ti 1.31 2.26 -3.01", "Ti 1.33 -0.71 -3.00", "Ti -1.28 0.79 -3.00", "Ti 3.91 0.76 -2.96", "Ti -1.30 3.77 -2.96"]}, "heaped": {"shape": "three-dimensional", "raised_atoms": 2, "distances_between_neighbours_ang": [2.25, 2.25, 2.31, 2.34, 2.45, 2.45, 2.46, 2.46, 2.49, 2.49, 2.49, 2.49], "each_atom's_nearest_in_the_slab_ang": ["O 1.85", "O 1.94", "O 4.07", "O 1.93", "O 1.85", "O 4.07"], "heights_over_the_clean_slab's_highest_atom_but_H_ang": [1.86, 2.04, 3.85, 2.04, 1.85, 3.86], "largest_move_of_a_slab_atom_but_H_ang": 0.13, "bader_charge_e": 1.42, "atoms'_Hirshfeld_moments_muB": [0.0, 0.0, 0.0, 0.0, 0.0, 0.0], "moment_of_the_cell_muB": 0.0, "work_function_eV": 3.72, "binding_within_the_cluster_lifted_off_and_frozen_eV": 12.02, "binding_of_that_frozen_cluster_to_the_slab_eV": 4.63, "distance_to_its_periodic_image_ang": 5.9, "atoms_from_its_middle_ang": ["Cu 1.10 -1.91 -0.72", "Cu -1.00 -0.58 -0.54", "Cu -0.59 1.02 1.27", "Cu 1.00 0.58 -0.54", "Cu -1.10 1.91 -0.73", "Cu 0.59 -1.02 1.28"], "nearest_slab_atoms_ang": ["O 1.31 -2.26 -2.53", "O -1.32 2.28 -2.53", "O 1.31 0.77 -2.45", "O -1.32 -0.75 -2.45", "Ti -0.43 0.75 -3.58", "Ti -0.45 -2.24 -3.57", "Ti 2.17 -0.73 -3.57"]}}, "lone_adatom": {"binding_against_the_free_atom_eV": {"r²SCAN+rVV10": 2.0, "RPBE": 1.08, "PBEsol": 2.01}, "in_r²SCAN+rVV10": {"each_atom's_nearest_in_the_slab_ang": ["O 2.02, O 2.02, O 2.02"], "heights_over_the_clean_slab's_highest_atom_but_H_ang": [1.14], "largest_move_of_a_slab_atom_but_H_ang": 0.09, "bader_charge_e": 0.8, "atoms'_Hirshfeld_moments_muB": [0.0], "moment_of_the_cell_muB": 0.0, "work_function_eV": 4.78}}, "free_atom's_unpaired_electrons": {"r²SCAN+rVV10": 1.0, "RPBE": 1.0, "PBEsol": 1.0}, "bulk_metal_cohesive_energy_eV": {"r²SCAN+rVV10": 4.14, "RPBE": 3.04, "PBEsol": 4.08}, "clean_slab_in_r²SCAN+rVV10": {"work_function_eV": 5.64}, "other_runs": "Those of the lone adatom, the clean slab and the other references are in this pair's record of two atoms, and each smaller cluster's in its own.", "run_times": ["relaxations with a learned potential, and not DFT, 5 runs (114 atoms): 1 to 30 s each on one shared H100.", "search for a cluster's structures on the learned potential PET-MAD-S v1.6.0 (114 atoms): 342 s on 8 vCPUs (Intel Xeon).", "search for a cluster's structures on the learned potential PET-OMat-S v1.0.0 (114 atoms): 429 s on 8 vCPUs (AMD EPYC).", "r²SCAN+rVV10 points of a first look at a cluster, in the DFT code, 6 runs (114 atoms): 74 to 245 s each on 8 vCPUs (AMD EPYC, Intel Xeon).", "r²SCAN+rVV10 points of a first look at a cluster (first steps chosen on PET-MAD-S v1.6.0, corrected to them), in the DFT code, 7 runs (114 atoms): 83 to 350 s each on 8 vCPUs (AMD EPYC, Intel Xeon).", "r²SCAN+rVV10 points of a first look at a cluster (first steps chosen on PET-OMat-S v1.0.0, corrected to them), in the DFT code, 5 runs (114 atoms): 77 to 343 s each on 8 vCPUs (AMD EPYC, Intel Xeon).", "r²SCAN+rVV10 points that relax a cluster, in the DFT code (114 atoms): 57 s on 8 vCPUs (Intel Xeon).", "r²SCAN+rVV10 points that relax a cluster (first steps chosen on PET-MAD-S v1.6.0, corrected to them), in the DFT code, 2 runs (114 atoms): 120 to 121 s each on 8 vCPUs (AMD EPYC).", "r²SCAN+rVV10 points that relax a cluster, with the search for lower states (first steps chosen on PET-OMat-S v1.0.0, corrected to them), in the DFT code (114 atoms): 536 s on 32 vCPUs (Intel Xeon).", "r²SCAN+rVV10 points that relax a cluster, with the search for lower states, in the DFT code, 2 runs (114 atoms): 401 to 1,528 s each on 32 vCPUs (AMD EPYC).", "RPBE points that relax a cluster, with the search for lower states (first steps chosen on PET-OMat-S v1.0.0, corrected to them), in the DFT code (114 atoms): 236 s on 32 vCPUs (AMD EPYC).", "PBEsol points that relax a cluster, with the search for lower states (first steps chosen on PET-OMat-S v1.0.0, corrected to them), in the DFT code (114 atoms): 207 s on 32 vCPUs (AMD EPYC).", "r²SCAN+rVV10 single points of a cluster lifted off its slab, with the search for lower states, in the DFT code, 2 runs (6 atoms): 126 to 246 s each on 8 vCPUs (AMD EPYC).", "RPBE points that relax a cluster, with the search for lower states, in the DFT code (114 atoms): 304 s on 32 vCPUs (AMD EPYC).", "PBEsol points that relax a cluster, with the search for lower states, in the DFT code (114 atoms): 194 s on 32 vCPUs (AMD EPYC)."]}